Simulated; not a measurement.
{"material": "P-3m1 SrMg₂Sb₂(0001) on C2/c Y₂SiO₅(11-1)", "family": "junctions of semiconductors and insulators", "design": {"substrate": "Y2SiO5", "film": "SrMg2Sb2", "fit": 1}, "method": "One abrupt interface between two stoichiometric slabs in vacuum, at 0 K, with the film strained to the substrate. Indices are on the axes of each space group's standard setting. Each crystal was relaxed beforehand in r²SCAN+rVV10 in VASP. The learned potential PET-MAD ranked its faces and endings, and with D3 chose the arrangement, and but for magnetic metals and some other magnets set the film's thinning and inner displacements and each slab's far face, which DFT holds as they are. r²SCAN+rVV10 in our DFT code (PAW, 480 eV, dipole correction) relaxed up to 6 Å on each side of the interface, and the same atoms of each slab alone, for up to three pairs of endings. The values are those of the pair with the highest work of separation less the cost of its two cuts, which is the potential's less what the bare slabs gain in DFT. Band edges are those of the unstrained bulk crystals in HSE06, plus any spin–orbit shift from r²SCAN in VASP, lined up by the atoms' potentials in each slab's middle, and followed to the interface along any field there.", "check_against_measurements": {"summary": "The valence offsets were compared with published measurements on 103 pairs, whatever face was measured, and the conduction offsets on 40, many of them derived from measured gaps. They were 0.91 and 0.93 eV off (root mean square). Half of the valence offsets were within 0.38 eV, but 19 missed by over 1 eV, and the worst by 3.9 eV. Sorted afterwards, those with a face that is said to be made neutral by a partly filled plane, or with a warning of a field, did no better than predicting no change, and those with a gap of over 6 eV were about 1.2 eV off. The work and the dipole are unchecked. About a fifth of the library was added after this comparison: most of its magnets, ordered alloys and semimetals, every crystal of over 24 atoms, and those with Pr, Nd or a noble gas.", "properties": {"valence offset": {"bar": "missed, with a mean error in a change of 0.92 eV, against a bar of 0.35 and 1.76 for predicting no change", "least_change_taken_as_resolved": "0.95 eV"}, "conduction offset": {"bar": "missed, with a mean error in a change of 0.70 eV, against a bar of 0.35 and 1.42 for predicting no change", "least_change_taken_as_resolved": "0.95 eV"}}}, "known_limit": "Our DFT code often warns that a k-mesh, which is shifted off Γ, lacks the crystal's symmetry. For 107 bulk crystals with that warning, the HSE06 gaps were within 0.1 eV of VASP's. Its effect on the slabs is untested.", "warnings": ["Only those faces of Y₂SiO₅ that have small cells were tried, so it may have one of lower energy.", "Nothing tests how far the two crystals would react in time, or whether this interface could be grown. Other faces, endings or oxygen contents can give very different values."], "caution": "Some of these results are doubtful; see the notes after them.", "substrate": {"formula": "Y2SiO5", "space_group": "C2/c", "lattice_lengths_A": [14.412, 6.704, 10.377], "face": "(11-1)", "cells_in_the_ending": 1, "outer_planes_before_relaxing": "YO₂, YSiO₃ at 0.9 Å, Y₂O at 1.6 Å, O₂ at 2.1 Å (the cut goes through a plane of YO₃, and leaves it partly filled, with YO₂)", "on_the_relaxed_bare_face": "each element's outermost atom lies at a depth of 0.0 Å for O, 0.3 Å for Y and 1.0 Å for Si", "hse06_gap_eV": 6.56, "r2scan_rvv10_gap_without_spin_orbit_coupling_eV": 5.42, "spin_orbit_coupling_included": true, "bare_ionisation_energy_eV": 6.91, "bare_electron_affinity_eV": 0.35}, "film": {"formula": "SrMg2Sb2", "space_group": "P-3m1", "lattice_lengths_A": [4.714, 4.714, 7.824], "face": "(0001)", "cells_in_the_ending": 1, "outer_planes_before_relaxing": "Mg, Sb at 0.9 Å, Sr at 2.9 Å", "on_the_relaxed_bare_face": "each element's outermost atom lies at a depth of 0.0 Å for Mg, 0.6 Å for Sb and 2.7 Å for Sr", "note": "The lattice lengths are the unstrained crystal's, and the bare levels the strained film's.", "hse06_gap_eV": 1.29, "r2scan_rvv10_gap_without_spin_orbit_coupling_eV": 1.3, "spin_orbit_coupling_included": true, "bare_ionisation_energy_eV": 3.98, "bare_electron_affinity_eV": 2.69}, "fit": "4 cells of SrMg₂Sb₂(0001) on 1 of Y₂SiO₅(11-1), with [1-100] along [1-10], in 75.9 Å² and 188 atoms; the film is strained by +1.3% and −2.7% in the plane and +0.5% along its normal", "values": {"valence_offset_eV": 4.49, "conduction_offset_eV": -0.78, "work_of_separation_J_per_m2": 1.14, "shortest_distance_across_A": 1.97, "interface_dipole_eV": 1.56, "alignment": "straddling (type I), with the lower conduction edge in SrMg₂Sb₂ and the higher valence edge in SrMg₂Sb₂"}, "standard_errors": {}, "definitions": {"valence_offset_eV": "The film's valence edge less the substrate's.", "conduction_offset_eV": "The film's conduction edge less the substrate's.", "work_of_separation_J_per_m2": "The energy to part the interface into two relaxed slabs, with the film still strained.", "shortest_distance_across_A": "The shortest distance between an atom of the substrate and one of the film.", "interface_dipole_eV": "How far joining raises the film's levels against the substrate's, from where a common vacuum level puts them."}, "search": ["the learned potential PET-MAD, with D3's dispersion, relaxed 32 placings, and has a work of separation of 1.24 J/m² for this one", "Y₂SiO₅ ends, before relaxing and in one cell of its face, in YO₂, YSiO₃ at 0.9 Å, Y₂O at 1.6 Å, O₂ at 2.1 Å (the cut goes through a plane of YO₃, and leaves it partly filled, with YO₂)", "SrMg₂Sb₂ ends, before relaxing and in one cell of its face, in Mg, Sb at 0.9 Å, Sr at 2.9 Å"], "other_endings": [], "bonding": "shortest distance across 1.97 Å (Mg–O, the film's atom first); contacts within 1.17 times their covalent radii and 0.7 Å of both atoms' shortest: Mg–O 6.6 per nm² at 1.97–2.25 Å, Mg–Si 1.3 per nm² at 2.71 Å, Sb–Y 2.6 per nm² at 3.09–3.50 Å, Mg–Y 1.3 per nm² at 3.58 Å", "structure": {"cell_A": [[7.948, 0.0, 0.0], [-0.104, 9.545, 0.0], [0.0, 0.0, 60.48]], "symbols": "O O Y O O Y O Si O Y Y O O O Si O O Si O O O Y Y O Si O Y O O Y O O O O Y O O Y O Si O Y Y O O O Si O O Si O O O Y Y O Si O Y O O Y O O O O Y O O Y O Si O Y Y O O O Si O O Si O O O Y Y O Si O Y O O Y O O O O Y O O Y O Si O Y Y O O O Si O O Si O O O Y Y O Si O Y O O Y O O Mg Sb Sr Sb Mg Mg Sb Sr Sb Mg Mg Sb Sr Sb Mg Mg Sb Sr Sb Mg Mg Sb Sr Sb Mg Mg Sb Sr Sb Mg Mg Sb Sr Sb Mg Mg Sb Sr Sb Mg Mg Sb Sr Sb Mg Mg Sb Sr Sb Mg Mg Sb Sr Sb Mg Mg Sb Sr Sb Mg", "substrate_atoms": 128, "positions_from_the_learned_potential_A": [[3.55, 8.67, 7.93], [0.92, 3.66, 8.1], [4.08, 6.62, 8.25], [0.16, 1.09, 9.03], [2.62, 1.52, 8.71], [1.41, 8.83, 8.8], [5.45, 4.92, 8.72], [1.23, 2.33, 8.95], [2.19, 6.56, 9.14], [4.39, 0.55, 9.51], [0.46, 5.21, 9.57], [7.53, 7.51, 9.57], [4.87, 7.45, 10.08], [5.33, 2.5, 10.08], [5.3, 4.13, 10.13], [1.17, 2.96, 10.5], [2.55, 8.98, 10.63], [6.35, 7.93, 10.62], [6.09, 9.52, 10.84], [6.7, 4.43, 10.98], [4.0, 4.66, 10.97], [3.17, 6.75, 11.49], [7.22, 1.97, 11.39], [1.36, 5.56, 11.65], [2.29, 0.06, 12.11], [6.56, 7.28, 12.09], [2.39, 3.55, 12.23], [0.72, 0.31, 12.28], [3.17, 1.41, 12.28], [7.48, 5.4, 12.9], [2.82, 8.43, 13.04], [0.4, 3.33, 13.16], [6.28, 1.48, 13.4], [3.73, 5.92, 13.56], [7.01, 8.9, 13.64], [3.51, 3.38, 14.25], [5.94, 4.47, 14.25], [4.28, 1.24, 14.28], [0.18, 7.06, 14.36], [4.36, 4.74, 14.49], [5.17, 8.8, 14.85], [7.34, 2.8, 15.05], [3.34, 7.6, 15.1], [2.6, 0.2, 15.41], [7.85, 0.33, 15.57], [0.32, 4.82, 15.76], [0.21, 6.44, 15.87], [4.05, 5.29, 16.01], [5.45, 1.88, 16.12], [1.34, 0.72, 16.27], [1.23, 2.35, 16.37], [1.64, 6.84, 16.56], [6.89, 6.97, 16.72], [6.05, 9.11, 17.03], [2.15, 4.36, 17.09], [4.22, 7.9, 17.28], [5.13, 2.43, 17.64], [1.37, 0.11, 17.77], [5.22, 5.93, 17.85], [3.56, 2.69, 17.88], [5.99, 3.79, 17.88], [2.38, 7.8, 18.49], [5.77, 1.24, 18.57], [3.21, 5.69, 18.73], [1.16, 3.86, 18.99], [6.56, 8.31, 19.15], [2.0, 1.74, 19.23], [6.33, 5.76, 19.84], [0.82, 6.86, 19.84], [7.1, 3.62, 19.87], [3.01, 9.44, 19.95], [7.19, 7.12, 20.08], [0.16, 1.64, 20.44], [2.22, 5.19, 20.64], [6.28, 0.44, 20.69], [5.43, 2.58, 21.0], [2.73, 2.71, 21.16], [3.15, 7.2, 21.35], [3.04, 8.83, 21.46], [6.87, 7.67, 21.6], [0.33, 4.26, 21.72], [4.17, 3.11, 21.86], [4.06, 4.73, 21.96], [4.47, 9.22, 22.15], [1.77, 9.35, 22.31], [1.03, 1.95, 22.62], [4.98, 6.75, 22.68], [7.15, 0.74, 22.87], [0.01, 4.81, 23.23], [4.19, 2.49, 23.36], [0.1, 8.31, 23.45], [6.39, 5.07, 23.47], [0.87, 6.17, 23.47], [5.31, 0.65, 24.08], [0.65, 3.63, 24.16], [6.04, 8.07, 24.32], [4.03, 6.18, 24.62], [1.52, 1.12, 24.77], [4.87, 4.1, 24.85], [1.13, 8.16, 25.54], [3.63, 9.16, 25.35], [1.98, 5.99, 25.43], [5.72, 2.19, 25.68], [2.09, 9.49, 25.66], [2.99, 4.01, 26.07], [5.04, 7.53, 26.21], [1.15, 2.8, 26.3], [0.31, 4.95, 26.52], [5.61, 4.9, 26.95], [5.86, 9.53, 27.1], [5.88, 1.61, 27.19], [1.98, 0.49, 27.19], [3.15, 6.68, 27.23], [7.08, 5.44, 27.53], [6.83, 7.05, 27.5], [7.39, 2.01, 27.69], [4.72, 2.18, 28.19], [3.74, 4.28, 28.15], [-0.03, 8.98, 27.99], [1.98, 2.99, 28.49], [2.76, 7.12, 28.76], [7.47, 4.88, 29.01], [3.02, 0.99, 29.2], [1.16, 7.29, 28.92], [3.6, 8.42, 29.24], [0.14, 2.8, 29.69], [3.38, 5.89, 29.63], [0.88, 0.61, 29.65], [5.95, 0.33, 52.55], [4.63, 2.71, 51.97], [7.27, 2.71, 49.85], [5.99, 0.32, 47.85], [4.67, 2.7, 46.94], [5.96, 0.32, 44.94], [4.64, 2.7, 44.04], [7.29, 2.7, 42.01], [5.99, 0.32, 39.98], [4.67, 2.7, 39.07], [5.96, 0.32, 37.08], [4.64, 2.7, 36.17], [7.37, 2.73, 34.14], [5.94, 0.28, 31.77], [4.78, 2.77, 31.78], [5.89, 5.1, 52.55], [4.57, 7.48, 51.97], [7.22, 7.48, 49.85], [5.93, 5.09, 47.85], [4.61, 7.47, 46.94], [5.91, 5.1, 44.94], [4.59, 7.48, 44.04], [7.23, 7.48, 42.01], [5.93, 5.09, 39.98], [4.61, 7.47, 39.07], [5.91, 5.1, 37.08], [4.59, 7.48, 36.17], [7.16, 7.46, 34.13], [6.06, 5.14, 32.07], [4.29, 7.25, 30.98], [1.89, 7.49, 52.55], [0.68, 0.32, 51.97], [3.32, 0.32, 49.85], [1.93, 7.48, 47.85], [0.72, 0.31, 46.94], [1.91, 7.48, 44.94], [0.69, 0.32, 44.04], [3.34, 0.32, 42.01], [1.93, 7.48, 39.98], [0.72, 0.31, 39.07], [1.91, 7.48, 37.08], [0.69, 0.32, 36.17], [3.4, 0.27, 34.14], [1.89, 7.43, 32.45], [0.77, 0.16, 31.57], [1.95, 2.72, 52.55], [0.63, 5.09, 51.97], [3.27, 5.09, 49.85], [1.99, 2.71, 47.85], [0.67, 5.09, 46.94], [1.96, 2.71, 44.94], [0.64, 5.09, 44.04], [3.29, 5.09, 42.01], [1.99, 2.71, 39.98], [0.67, 5.09, 39.07], [1.96, 2.71, 37.08], [0.64, 5.09, 36.17], [3.31, 5.11, 34.14], [2.07, 2.7, 32.11], [0.3, 6.18, 30.41]], "relaxed_positions_A": [[3.55, 8.67, 7.93], [0.92, 3.66, 8.1], [4.08, 6.62, 8.25], [0.16, 1.09, 9.03], [2.62, 1.52, 8.71], [1.41, 8.83, 8.8], [5.45, 4.92, 8.72], [1.23, 2.33, 8.95], [2.19, 6.56, 9.14], [4.39, 0.55, 9.51], [0.46, 5.21, 9.57], [7.53, 7.51, 9.57], [4.87, 7.45, 10.08], [5.33, 2.5, 10.08], [5.3, 4.13, 10.13], [1.17, 2.96, 10.5], [2.55, 8.98, 10.63], [6.35, 7.93, 10.62], [6.09, 9.52, 10.84], [6.7, 4.43, 10.98], [4.0, 4.66, 10.97], [3.17, 6.75, 11.49], [7.22, 1.97, 11.39], [1.36, 5.56, 11.65], [2.29, 0.06, 12.11], [6.56, 7.28, 12.09], [2.39, 3.55, 12.23], [0.72, 0.31, 12.28], [3.17, 1.41, 12.28], [7.48, 5.4, 12.9], [2.82, 8.43, 13.04], [0.4, 3.33, 13.16], [6.28, 1.48, 13.4], [3.73, 5.92, 13.56], [7.01, 8.9, 13.64], [3.51, 3.38, 14.25], [5.94, 4.47, 14.25], [4.28, 1.24, 14.28], [0.18, 7.06, 14.36], [4.36, 4.74, 14.49], [5.17, 8.8, 14.85], [7.34, 2.8, 15.05], [3.34, 7.6, 15.1], [2.6, 0.2, 15.41], [7.85, 0.33, 15.57], [0.32, 4.82, 15.76], [0.21, 6.44, 15.87], [4.05, 5.29, 16.01], [5.45, 1.88, 16.12], [1.34, 0.72, 16.27], [1.23, 2.35, 16.37], [1.64, 6.84, 16.56], [6.89, 6.97, 16.72], [6.05, 9.11, 17.03], [2.15, 4.36, 17.09], [4.22, 7.9, 17.28], [5.13, 2.43, 17.64], [1.37, 0.11, 17.77], [5.22, 5.93, 17.85], [3.56, 2.69, 17.88], [5.99, 3.79, 17.88], [2.38, 7.8, 18.49], [5.77, 1.24, 18.57], [3.21, 5.69, 18.73], [1.16, 3.86, 18.99], [6.56, 8.31, 19.15], [2.0, 1.74, 19.23], [6.33, 5.76, 19.84], [0.82, 6.86, 19.84], [7.1, 3.62, 19.87], [3.01, 9.44, 19.95], [7.19, 7.12, 20.08], [0.16, 1.64, 20.44], [2.22, 5.19, 20.64], [6.28, 0.44, 20.69], [5.43, 2.58, 21.0], [2.73, 2.71, 21.16], [3.15, 7.2, 21.35], [3.04, 8.83, 21.46], [6.87, 7.67, 21.6], [0.33, 4.26, 21.72], [4.17, 3.11, 21.86], [4.06, 4.73, 21.96], [4.47, 9.22, 22.15], [1.77, 9.35, 22.31], [1.03, 1.95, 22.62], [4.98, 6.75, 22.68], [7.15, 0.74, 22.87], [0.01, 4.81, 23.23], [4.19, 2.49, 23.36], [0.1, 8.31, 23.45], [6.39, 5.07, 23.47], [0.87, 6.17, 23.47], [5.31, 0.65, 24.08], [0.65, 3.63, 24.16], [6.04, 8.07, 24.32], [4.02, 6.19, 24.59], [1.51, 1.13, 24.75], [4.87, 4.11, 24.87], [1.13, 8.16, 25.51], [3.62, 9.16, 25.32], [1.98, 5.99, 25.43], [5.76, 2.21, 25.65], [2.08, 9.49, 25.65], [2.99, 4.01, 26.06], [5.04, 7.54, 26.23], [1.14, 2.81, 26.32], [0.3, 4.96, 26.49], [5.61, 4.92, 26.94], [5.88, 9.54, 27.03], [5.89, 1.62, 27.16], [1.97, 0.5, 27.17], [3.14, 6.67, 27.21], [7.08, 5.44, 27.52], [6.83, 7.06, 27.5], [7.38, 2.01, 27.7], [4.71, 2.18, 28.14], [3.73, 4.28, 28.16], [-0.03, 8.99, 27.99], [1.97, 3.0, 28.47], [2.76, 7.14, 28.74], [7.5, 4.88, 28.99], [3.03, 0.99, 29.2], [1.16, 7.31, 28.89], [3.63, 8.43, 29.15], [0.13, 2.8, 29.71], [3.37, 5.91, 29.62], [0.9, 0.61, 29.65], [5.97, 0.35, 52.57], [4.65, 2.72, 52.0], [7.29, 2.73, 49.88], [6.01, 0.34, 47.87], [4.69, 2.72, 46.97], [5.98, 0.34, 44.97], [4.66, 2.72, 44.06], [7.31, 2.72, 42.04], [6.01, 0.34, 40.01], [4.69, 2.72, 39.1], [5.98, 0.34, 37.1], [4.66, 2.72, 36.2], [7.4, 2.75, 34.18], [5.95, 0.3, 31.74], [4.78, 2.78, 31.75], [5.92, 5.12, 52.57], [4.6, 7.5, 52.0], [7.24, 7.5, 49.88], [5.96, 5.11, 47.87], [4.64, 7.49, 46.97], [5.93, 5.11, 44.97], [4.61, 7.49, 44.06], [7.26, 7.49, 42.04], [5.96, 5.11, 40.01], [4.64, 7.49, 39.1], [5.93, 5.11, 37.1], [4.61, 7.49, 36.2], [7.2, 7.46, 34.17], [6.09, 5.13, 32.02], [4.33, 7.25, 30.94], [1.92, 7.5, 52.57], [0.7, 0.34, 52.0], [3.34, 0.34, 49.88], [1.96, 7.5, 47.87], [0.74, 0.33, 46.97], [1.93, 7.5, 44.97], [0.71, 0.33, 44.06], [3.36, 0.34, 42.04], [1.96, 7.5, 40.01], [0.74, 0.33, 39.1], [1.93, 7.5, 37.1], [0.71, 0.33, 36.2], [3.41, 0.29, 34.17], [1.92, 7.45, 32.41], [0.78, 0.17, 31.56], [1.97, 2.73, 52.57], [0.65, 5.11, 52.0], [3.29, 5.11, 49.88], [2.01, 2.72, 47.87], [0.69, 5.1, 46.97], [1.98, 2.73, 44.97], [0.66, 5.11, 44.06], [3.31, 5.11, 42.04], [2.01, 2.72, 40.01], [0.69, 5.1, 39.1], [1.98, 2.73, 37.1], [0.66, 5.11, 36.2], [3.32, 5.13, 34.18], [2.09, 2.72, 32.1], [0.34, 6.17, 30.39]], "largest_force_eV_per_A": 0.043}, "notes_on_the_results": {"warnings": ["Y₂SiO₅'s bare levels, and so the dipole, are those of its partly filled plane, and may be far from a real surface's. So may the line-up, where the crystals hardly bond.", "The joined cell has rearranged, moving an atom of Mg in SrMg₂Sb₂ by 1.4 Å, and another search could end elsewhere."]}, "run_times": ["structure search with the learned potential PET-MAD and D3 (188 atoms): 549 s on 16 vCPUs (AMD EPYC).", "r²SCAN+rVV10 potentials and edges of a bulk crystal in our DFT code, 2 runs (5 to 32 atoms): 6 to 22 s each on 16 vCPUs (AMD EPYC, Intel Xeon).", "HSE06 band edges of a bulk crystal in our DFT code (32 atoms): 7 s on 60 vCPUs (AMD EPYC).", "HSE06 band edges of a bulk crystal in our DFT code (5 atoms): 12 s on 16 vCPUs (AMD EPYC).", "r²SCAN+rVV10 relaxation of a slab in our DFT code, 3 runs (60 to 188 atoms): 41 to 1,128 s each on 16 vCPUs (AMD EPYC, Intel Xeon).", "r²SCAN+rVV10 single point of a slab in our DFT code, 3 runs (60 to 188 atoms): 70 to 300 s each on 16 vCPUs (Intel Xeon)."]}